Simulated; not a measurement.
{"formula": "Y3Ir2Ga", "space_group": "P4/mmm", "property": "Bader charges", "method": {"name": "r²SCAN, with Bader's analysis of the density", "program": "our DFT code", "known_error": "In our tests on over 100 crystals, our DFT code's and VASP's mean charges of an element differed by 0.01 e in the median, and by about 0.3 e at most, in perchlorates, where our DFT code's match a calculation with all the electrons."}, "notes": ["Sites are numbered by element in the order of the structure's list, and are given only where an element's atoms differ by 0.05 e or more.", "A Bader charge is not an oxidation state: in a salt it's usually smaller, and in an alloy it also counts how the atoms share the space.", "Our own script averages the atoms' charges, and gives any maximum of the density on a bond between two like atoms of a non-metal or metalloid to those atoms.", "Electrons between the atoms, as in an electride, count as an atom's unless the density has a maximum there.", "The values leave out spin–orbit coupling."], "caution": "The crystal's structure or ground state is in some doubt; see the notes after the results.", "structure": {"cell": {"a": 3.479, "c": 10.351}, "sites": [["Y", "1a", 0, 0, 0], ["Y", "2g", 0, 0, 0.321], ["Ir", "2h", 0.5, 0.5, 0.1647], ["Ga", "1d", 0.5, 0.5, 0.5]], "relaxed_in": "r²SCAN", "starting_structure": "a guess, made by putting other elements into a known structure and scaling its cell"}, "values": {"mean_charges_e": {"Y": 1.64, "Ir": -1.87, "Ga": -1.2}, "charges_of_unlike_sites_e": {"Y1": 1.71, "Y2": 1.61}, "mean_basin_volumes_Å3": {"Y": 14.7, "Ir": 27.6, "Ga": 26.1}}, "ground_state": {"method": "r²SCAN", "program": "our DFT code", "energy_above_hull_meV_per_atom": 79, "magnetic_order": "none"}, "notes_on_the_results": {"notes": ["The remaining notes are on the crystal's structure and ground state.", "The crystal's relaxation moved far from the starting structure."]}, "run_times": {"this_property": ["Our DFT code, r²SCAN single point with Bader charges (6 atoms, 726 k-points): 14 s on 4 vCPUs (AMD EPYC)."]}}